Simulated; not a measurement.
{"formula": "Sc3PtGa3", "space_group": "C2/m", "property": "Bader charges", "method": {"name": "r²SCAN, with Bader's analysis of the density", "program": "our DFT code", "known_error": "In our tests on over 100 crystals, our DFT code's and VASP's mean charges of an element differed by 0.01 e in the median, and by about 0.3 e at most, in perchlorates, where our DFT code's match a calculation with all the electrons."}, "notes": ["Sites are numbered by element in the order of the structure's list, and are given only where an element's atoms differ by 0.05 e or more.", "A Bader charge is not an oxidation state: in a salt it's usually smaller, and in an alloy it also counts how the atoms share the space.", "Our own script averages the atoms' charges, and gives any maximum of the density on a bond between two like atoms of a non-metal or metalloid to those atoms.", "Electrons between the atoms, as in an electride, count as an atom's unless the density has a maximum there.", "The values leave out spin–orbit coupling."], "values": {"mean_charges_e": {"Sc": 1.57, "Pt": -1.88, "Ga": -0.94}, "charges_of_unlike_sites_e": {"Sc1": 1.6, "Sc2": 1.51, "Sc3": 1.58, "Ga1": -0.1, "Ga2": -1.49, "Ga3": -1.23}, "mean_basin_volumes_Å3": {"Sc": 12.2, "Pt": 26.6, "Ga": 23.3}}, "structure": {"cell": {"a": 10.087, "b": 4.115, "c": 13.513, "beta": 108.61}, "sites": [["Sc", "4i", 0.0268, 0, 0.3786], ["Sc", "4i", 0.1054, 0, 0.9255], ["Sc", "4i", 0.2311, 0, 0.2313], ["Pt", "4i", 0.2581, 0, 0.6193], ["Ga", "4i", 0.3651, 0, 0.464], ["Ga", "4i", 0.3873, 0, 0.925], ["Ga", "4i", 0.4844, 0, 0.7739]], "relaxed_in": "r²SCAN", "starting_structure": "a guess, made by putting other elements into a known structure and scaling its cell"}, "ground_state": {"method": "r²SCAN", "program": "our DFT code", "energy_above_hull_meV_per_atom": 25, "magnetic_order": "none"}, "run_times": {"this_property": ["Our DFT code, r²SCAN single point with Bader charges (14 atoms, 400 k-points): 28 s on 16 vCPUs (AMD EPYC)."]}}